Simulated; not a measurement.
{"series": "Single impacts of Ar at 15 eV on amorphous SiO₂, along the normal, aimed at a point 0.1 Å from the middle of the widest gap between the top atoms", "what_changes": "the surface's ending or coverage, and with it the atoms at the aim", "about": "These values are gathered from the members' own records, and the series may have further members that aren't given here. A pair of members is compared in the methods that have both. The methods disagree on it if two put it in opposite orders, each by more than any stated margin, and it's otherwise too close to tell if one is within that margin. Signs are counted likewise. A percentage is null where the mean size is within the margin. Agreement between methods doesn't show that they're right.", "quantities": [{"quantity": "the share of its energy that the projectile takes away, in %", "methods_and_checks": ["Each value is from one trajectory of a neutral atom into a slab at rest, by Born–Oppenheimer dynamics in VASP in the functional that is named. It hasn't been checked against measurements. The periodic cells are small, which can change what leaves and the damage. Such cells were tested against much larger ones with Ar, on a learned potential. Where either cell lost an atom off its top, both lost as many in about 70%. The counts of broken bonds differed by 28% of their mean. Bonds are judged by distance."], "members": [{"member": "a rearranged form of amorphous SiO₂ with F", "note": "In r²SCAN: The Ar is reflected, and keeps 0.40 eV (2.6% of its energy). Nothing else leaves within 621 fs. No bond is left broken or new. Its own record lists a doubt.", "r²SCAN": 2.6}, {"member": "amorphous SiO₂ with 1.4 free OH per nm²", "note": "In r²SCAN: The Ar is reflected, and keeps 1.92 eV (12.8% of its energy). Nothing else leaves within 312 fs. No bond is left broken or new. Its own record lists a doubt.", "r²SCAN": 12.8, "PBEsol": 11.3, "RPBE": 12.9}, {"member": "amorphous SiO₂ with 4.1 Si–CH₃ per nm²", "note": "In r²SCAN: The Ar is reflected, and keeps 1.32 eV (8.8% of its energy). Nothing else leaves within 454 fs. No bond is left broken or new. Its own record lists a doubt.", "r²SCAN": 8.8}]}, {"quantity": "the projectile's greatest depth beneath the top layer of Si atoms, in Å", "methods_and_checks": ["Each value is from one trajectory of a neutral atom into a slab at rest, by Born–Oppenheimer dynamics in VASP in the functional that is named. It hasn't been checked against measurements. That layer's height is the one above which the slab at rest has about one such atom per 30 Å²."], "members": [{"member": "a rearranged form of amorphous SiO₂ with F", "note": "Its highest Si, which is bonded to 3 O and 1 F, lies 1.1 Å above that layer, and its highest atom of any kind 2.3 Å. Its own record lists a doubt.", "r²SCAN": 0.97}, {"member": "amorphous SiO₂ with 1.4 free OH per nm²", "note": "Its highest Si, which is bonded to 4 O, lies 0.7 Å above that layer, and its highest atom of any kind 1.8 Å. Its own record lists a doubt.", "r²SCAN": 1.09, "PBEsol": 1.15, "RPBE": 1.07}, {"member": "amorphous SiO₂ with 4.1 Si–CH₃ per nm²", "note": "Its highest Si, which is bonded to 1 C and 3 O, lies 0.6 Å above that layer, and its highest atom of any kind 2.8 Å. Its own record lists a doubt.", "r²SCAN": 1.34}]}, {"quantity": "the greatest kinetic energy of any of the slab's atoms, in eV", "methods_and_checks": ["Each value is from one trajectory of a neutral atom into a slab at rest, by Born–Oppenheimer dynamics in VASP in the functional that is named. It hasn't been checked against measurements."], "members": [{"member": "a rearranged form of amorphous SiO₂ with F", "note": "Its own record lists a doubt.", "r²SCAN": 2.4}, {"member": "amorphous SiO₂ with 1.4 free OH per nm²", "note": "Its own record lists a doubt.", "r²SCAN": 4.36, "PBEsol": 4.71, "RPBE": 4.39}, {"member": "amorphous SiO₂ with 4.1 Si–CH₃ per nm²", "note": "Its own record lists a doubt.", "r²SCAN": 1.72}]}, {"quantity": "the potential energy at the step with the greatest force on the projectile, in eV", "methods_and_checks": ["Single points in VASP on structures from one r²SCAN trajectory for each member, counted from the slab at rest and the projectile far away. All the methods share those structures, and what an impact leaves is partly chance, so their agreement doesn't make a jump between members a trend. No such energy has been checked against a measurement."], "members": [{"member": "a rearranged form of amorphous SiO₂ with F", "note": "Its own record lists a doubt.", "r²SCAN": 7.77, "r²SCAN+rVV10": 7.52, "PBEsol": 7.24, "RPBE": 8.25, "HSE06": 7.87}, {"member": "amorphous SiO₂ with 1.4 free OH per nm²", "note": "Its own record lists a doubt.", "r²SCAN": 5.35, "r²SCAN+rVV10": 5.17, "PBEsol": 4.97, "RPBE": 5.92, "HSE06": 5.44}, {"member": "amorphous SiO₂ with 4.1 Si–CH₃ per nm²", "note": "Its own record lists a doubt.", "r²SCAN": 7.21, "r²SCAN+rVV10": 7.01, "PBEsol": 6.78, "RPBE": 7.84}], "agreement": {"margin": 0.2, "all methods": {"on_each_member's_sign": {"agree": 3, "disagree": 0}, "on_each_pair's_order": {"agree": 3, "disagree": 0}}, "r²SCAN+rVV10 against r²SCAN": {"on_each_member's_sign": {"agree": 3, "disagree": 0}, "on_each_pair's_order": {"agree": 3, "disagree": 0}, "mean_difference": -0.21, "mean_absolute_difference_as_percent_of_the_mean_size": 3.1, "mean_absolute_difference_in_changes_between_members_as_percent_of_their_mean_size": 2.9}, "PBEsol against r²SCAN": {"on_each_member's_sign": {"agree": 3, "disagree": 0}, "on_each_pair's_order": {"agree": 3, "disagree": 0}, "mean_difference": -0.447, "mean_absolute_difference_as_percent_of_the_mean_size": 6.6, "mean_absolute_difference_in_changes_between_members_as_percent_of_their_mean_size": 6.2}, "RPBE against r²SCAN": {"on_each_member's_sign": {"agree": 3, "disagree": 0}, "on_each_pair's_order": {"agree": 3, "disagree": 0}, "mean_difference": 0.56, "mean_absolute_difference_as_percent_of_the_mean_size": 8.3, "mean_absolute_difference_in_changes_between_members_as_percent_of_their_mean_size": 6.2}, "HSE06 against r²SCAN": {"on_each_member's_sign": {"agree": 2, "disagree": 0}, "on_each_pair's_order": {"agree": 1, "disagree": 0}, "mean_difference": 0.095, "mean_absolute_difference_as_percent_of_the_mean_size": 1.4, "mean_absolute_difference_in_changes_between_members_as_percent_of_their_mean_size": 0.4}}}]}